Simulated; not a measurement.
{"material": "amorphous Si₈₅Mg₁₅ oxynitride with 33% N", "family": "silicate, aluminate and oxynitride glasses", "design": {"Al": 0, "Mg": 15, "Sr": 0, "La": 0, "Y": 0, "Sc": 0, "Ta": 0, "Ti": 0, "nitrogen": 33}, "nominal_atomic_percent": {"Si": 32.84, "Mg": 5.8, "O": 41.11, "N": 20.25}, "method": "One small cell of this glass, which a learned potential quenched from the melt. r²SCAN in the DFT code relaxed the atoms without spin, in a cell whose volume the potential had set, and HSE06 was run on the result. A gap lies between a cell's highest filled and lowest empty levels at Γ, so tail and defect states count. The formation energy is from the elements' crystals and O₂ and N₂ molecules, with no correction. The quench is many orders of magnitude faster than any real melt's, and the glass has no hydrogen or pores, so a deposited film may be denser or lighter. This composition may crystallise, unmix or lose nitrogen when it is really melted.", "check_against_measurements": "None of these values has been checked against measurements.", "atoms_in_the_cell": {"Mg": 4, "N": 16, "O": 32, "Si": 26}, "shows_crystalline_order": false, "formation_energy_ev_per_atom": -2.191, "r2scan_gap_ev": 3.134, "hse06_gap_ev": 4.062, "relaxation": {"converged": true, "steps": 6, "energy_change_ev": -0.136, "largest_force_left_ev_per_angstrom": 0.033}, "structure_from_the_learned_potential": {"cubic_cell_side_angstrom": 9.96, "positions_angstrom": {"Mg": [[5.746, 4.271, 6.975], [3.287, 7.37, 7.271], [4.054, 1.872, 8.506], [6.87, 1.771, 9.178]], "N": [[2.236, 4.609, 3.941], [9.577, 2.924, 6.905], [3.233, 2.993, 1.771], [3.313, 7.054, 2.97], [2.135, 8.904, 7.922], [8.238, 8.617, 8.694], [8.255, 8.079, 1.458], [5.718, 0.082, 8.392], [9.84, 4.989, 5.271], [3.315, 0.368, 0.046], [0.864, 7.035, 3.566], [0.947, 1.359, 8.311], [6.244, 6.707, 2.143], [8.493, 5.302, 0.475], [1.459, 5.05, 1.297], [0.484, 0.243, 5.819]], "O": [[6.896, 3.683, 8.677], [5.705, 0.989, 4.999], [9.374, 2.991, 1.622], [4.401, 5.742, 7.575], [5.201, 2.138, 0.207], [4.286, 7.725, 9.169], [3.25, 0.689, 6.142], [8.521, 5.414, 7.633], [8.298, 0.74, 0.655], [8.712, 5.637, 2.917], [6.588, 9.115, 3.475], [2.548, 8.208, 5.508], [1.938, 3.714, 6.656], [4.782, 4.755, 3.241], [6.399, 6.153, 9.211], [8.29, 7.358, 4.738], [4.701, 0.873, 2.564], [3.982, 5.274, 0.248], [9.529, 0.745, 3.078], [5.522, 7.026, 4.646], [0.285, 3.926, 9.209], [7.214, 4.163, 5.759], [3.832, 2.598, 4.446], [2.614, 3.299, 9.085], [1.878, 9.693, 3.597], [6.721, 8.709, 6.286], [0.557, 9.347, 0.249], [8.047, 0.847, 7.332], [5.598, 9.113, 0.973], [4.774, 2.627, 6.908], [7.196, 1.717, 2.798], [1.055, 2.394, 4.388]], "Si": [[6.82, 7.963, 4.9], [1.111, 3.119, 8.034], [9.63, 1.235, 7.065], [1.923, 5.871, 2.819], [4.073, 1.577, 1.217], [7.936, 6.345, 1.686], [4.927, 6.371, 3.221], [2.807, 4.153, 0.537], [0.747, 0.81, 4.194], [6.033, 0.813, 3.448], [1.225, 3.872, 5.15], [6.633, 8.337, 1.891], [4.397, 1.729, 5.65], [2.018, 9.58, 6.411], [7.645, 5.096, 8.968], [8.668, 4.307, 6.388], [8.873, 9.098, 0.162], [4.747, 9.289, 9.538], [9.886, 4.332, 0.773], [3.54, 3.696, 3.337], [7.168, 9.402, 7.723], [4.798, 6.146, 9.105], [2.191, 8.096, 3.875], [1.695, 9.951, 9.169], [9.428, 6.277, 4.226], [8.65, 1.603, 2.031]]}}, "structure_relaxed_by_dft": {"cubic_cell_side_angstrom": 9.96, "positions_angstrom": {"Mg": [[5.732, 4.251, 6.95], [3.18, 7.293, 7.281], [4.076, 1.88, 8.526], [6.902, 1.799, 9.143]], "N": [[2.223, 4.608, 3.957], [9.603, 2.937, 6.879], [3.271, 3.009, 1.77], [3.286, 7.034, 2.996], [2.113, 8.884, 7.928], [8.261, 8.637, 8.683], [8.252, 8.053, 1.428], [5.715, 0.086, 8.376], [9.816, 4.99, 5.269], [3.329, 0.392, 0.029], [0.845, 7.023, 3.556], [0.968, 1.352, 8.308], [6.245, 6.723, 2.164], [8.482, 5.29, 0.466], [1.463, 5.05, 1.29], [0.476, 0.244, 5.832]], "O": [[6.895, 3.705, 8.642], [5.703, 0.981, 4.995], [9.378, 2.99, 1.628], [4.395, 5.743, 7.596], [5.243, 2.133, 0.209], [4.279, 7.729, 9.192], [3.236, 0.665, 6.119], [8.518, 5.42, 7.624], [8.326, 0.731, 0.669], [8.704, 5.604, 2.906], [6.589, 9.127, 3.453], [2.502, 8.178, 5.515], [1.956, 3.755, 6.675], [4.765, 4.771, 3.268], [6.406, 6.175, 9.21], [8.276, 7.341, 4.719], [4.7, 0.889, 2.565], [4.007, 5.275, 0.259], [9.527, 0.744, 3.1], [5.506, 7.047, 4.654], [0.255, 3.885, 9.211], [7.206, 4.142, 5.752], [3.864, 2.599, 4.447], [2.62, 3.309, 9.101], [1.867, 9.695, 3.608], [6.768, 8.725, 6.268], [0.583, 9.33, 0.257], [8.039, 0.899, 7.358], [5.634, 9.136, 0.957], [4.777, 2.593, 6.912], [7.201, 1.731, 2.798], [1.062, 2.394, 4.401]], "Si": [[6.82, 7.977, 4.887], [1.114, 3.109, 8.034], [9.633, 1.254, 7.072], [1.9, 5.857, 2.828], [4.108, 1.599, 1.207], [7.929, 6.332, 1.68], [4.916, 6.38, 3.232], [2.82, 4.166, 0.537], [0.74, 0.817, 4.219], [6.042, 0.824, 3.443], [1.195, 3.872, 5.18], [6.648, 8.34, 1.87], [4.389, 1.701, 5.656], [2.001, 9.566, 6.418], [7.641, 5.108, 8.948], [8.652, 4.304, 6.386], [8.901, 9.094, 0.147], [4.754, 9.291, 9.525], [9.882, 4.322, 0.762], [3.527, 3.691, 3.354], [7.19, 9.423, 7.722], [4.807, 6.162, 9.111], [2.161, 8.091, 3.882], [1.704, 9.95, 9.176], [9.405, 6.264, 4.214], [8.662, 1.598, 2.039]]}}, "run_times": ["a learned potential's quench at 7 K/ps in LAMMPS, 4 melts to a run, 4 runs (396 to 401 atoms): 4,690 to 5,800 s each on 4 vCPUs (AMD EPYC).", "a learned potential's quench of 6 small cells in LAMMPS (80 atoms): 274 s on 4 vCPUs (AMD EPYC).", "r²SCAN relaxation, 6 runs (78 to 80 atoms): 20 to 36 s each on 16 vCPUs (Intel Xeon).", "r²SCAN single point, 6 runs (78 to 80 atoms): 7 to 15 s each on 16 vCPUs (Intel Xeon).", "HSE06 single point, 6 runs (78 to 80 atoms): 11 to 34 s each on 16 vCPUs (AMD EPYC, Intel Xeon)."]}